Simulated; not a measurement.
{"material": "I4₁md NbP(001) on F-43m InSb(100)", "family": "metals on semiconductors and insulators", "design": {"substrate": "InSb", "film": "NbP", "fit": 1}, "method": "One abrupt interface between two stoichiometric slabs in vacuum, at 0 K, with the film strained to the substrate. The bulk runs that line the slabs up are on that build too, but HSE06's edges are from an earlier one, and keep the places that they have there against the middle of r²SCAN+rVV10's gap. Indices are on the axes of each space group's standard setting. Each crystal was relaxed beforehand in r²SCAN+rVV10 in VASP. The learned potential PET-MAD ranked its faces and endings, and with D3 chose the arrangement, and but for magnetic metals and some other magnets set the film's thinning and inner displacements and each slab's far face, which DFT holds as they are. On earlier builds of our DFT code (PAW, 480 eV, dipole correction), r²SCAN+rVV10 first relaxed up to 6 Å on each side of the interface, and the same atoms of each slab alone, for up to three pairs of endings. The reported pair is the one that then had the highest work of separation less the cost of its two cuts, which is the potential's less what the bare slabs gain in DFT. The (001) of NbP is cut with its metal outermost. Wherever its bare slab's outer plane isn't yet wholly of P, the method starts that slab again with its outer bilayer slid and turned over, so that each Nb lies over an atom of P in the next bilayer, and each P over one of Nb. The film is then joined to the substrate again. PET-MAD, with D3, tries 48 placings of the two relaxed slabs as rigid bodies, and r²SCAN+rVV10 relaxes the best. That cell ends 0.82 J/m² above the first, so the first is reported. In the reported joined cell, NbP's outer plane is still wholly of Nb. The other bare slab is the search's own, and may not be its lowest. Band edges are those of the unstrained bulk crystals in HSE06, plus any spin–orbit shift, lined up by the atoms' potentials in each slab's middle, and followed to the interface along any field there. The spin–orbit shifts of InSb are HSE06's own, on that build. They're how far the whole zone's edges move, against the mean potential, when the coupling is turned on.", "check_against_measurements": {"summary": "The barriers were compared with published measurements on 249 pairs, whatever face was measured and with a pair's two barriers related by its measured gap, and were 0.45 eV off for electrons and 0.53 for holes (root mean square), with the largest misses on wide gaps. Their differences between two substrates under one metal beat predicting none, though for electrons only narrowly without the gaps of over 5 eV, but those between two metals on one substrate didn't: they were 0.44 eV off against 0.38, though 70% of those measured at 0.2 eV or more had the right sign. The works were compared with those of 62 pairs, mostly from liquid drops on ceramics or glass and then raised by 28% (the median by which the solid metals' calculated surface energies exceed their liquids' measured surface tensions), and were 0.76 J/m² too high on average, most of all on nitrides, SiC and diamond, and their differences were worse than predicting none (1.04 against 0.54 J/m²). The dipole is unchecked. Where two metals' barriers were calculated to differ by 0.65 eV or more, the measured difference was typically a third of that, so a ranking of metals is the calculation's, and may not hold in real contacts. The 25 electron barriers that were calculated at 0.6 eV or less, with 1.5 eV or more for holes, were 0.5 eV too low on average. About a fifth of the library was added after this comparison: most of its magnets, ordered alloys and semimetals, every crystal of over 24 atoms, and those with Pr, Nd or a noble gas. Eleven electron barriers with those metals, seven of them Cr's, were then 0.77 eV off, or 0.43 without Cr on BN, which was 2.2 eV too low. Three more were stopped unfinished.", "properties": {"electron barrier": {"bar": "missed, with an error in a change of substrate of 0.63 eV, against a bar of 0.40 and 1.31 for predicting no change", "least_change_taken_as_resolved": "0.65 eV"}, "hole barrier": {"bar": "missed, with an error in a change of substrate of 0.80 eV, against a bar of 0.40 and 1.71 for predicting no change", "least_change_taken_as_resolved": "0.8 eV"}}, "failed": {"a barrier's change between two metals on one substrate": "an error of 0.44 eV, against a bar of 0.40 and 0.38 for predicting no change", "work of separation": "an error in a change of 1.04 J/m², against a bar of 0.45 and 0.54 for predicting no change"}}, "known_limit": "Against measurements of liquid metals on crystals with a gap, this method's works of separation did worse than predicting no change. They are those of ideal, clean faces, and can be many times the measured ones, above all on diamond, SiC and nitrides. Our DFT code often warns that a k-mesh, which is shifted off Γ, lacks the crystal's symmetry. For 107 bulk crystals with that warning, the HSE06 gaps were within 0.1 eV of VASP's. Its effect on the slabs is untested.", "warnings": ["Nothing tests how far the two crystals would react in time, or whether this interface could be grown. Other faces, endings or oxygen contents can give very different values."], "caution": "Some of these results are doubtful; see the notes after them.", "substrate": {"formula": "InSb", "space_group": "F-43m", "lattice_lengths_A": [6.528, 6.528, 6.528], "face": "(100)", "cells_in_the_ending": 2, "outer_planes_before_relaxing": "In, Sb₂ at 1.6 Å", "on_the_relaxed_bare_face": "each element's outermost atom lies at a depth of 0.0 Å for In and 0.1 Å for Sb", "hse06_gap_eV": 0.06, "r2scan_rvv10_gap_without_spin_orbit_coupling_eV": 0.1, "spin_orbit_coupling_included": true, "bare_ionisation_energy_eV": 4.33, "bare_electron_affinity_eV": 4.27}, "film": {"formula": "NbP", "space_group": "I4_1md", "lattice_lengths_A": [3.334, 3.334, 11.399], "face": "(001)", "cells_in_the_ending": 1, "outer_planes_before_relaxing": "Nb, P at 0.9 Å, Nb at 2.8 Å", "on_the_relaxed_bare_face": "each element's outermost atom lies at a depth of 0.0 Å for P and 0.9 Å for Nb", "note": "The lattice lengths are the unstrained crystal's, and the bare levels the strained film's.", "bare_work_function_eV": 4.61}, "fit": "4 cells of NbP(001) on 2 of InSb(100), with [100] along [001], in 42.6 Å² and 68 atoms; the film is strained by −2.1% and −2.1% in the plane and +2.0% along its normal", "values": {"electron_barrier_eV": -0.23, "hole_barrier_eV": 0.29, "work_of_separation_J_per_m2": 1.45, "shortest_distance_across_A": 2.88, "interface_dipole_eV": 0.57}, "standard_errors": {"electron_barrier_eV": 0.23, "hole_barrier_eV": 0.23, "interface_dipole_eV": 0.23}, "definitions": {"electron_barrier_eV": "The substrate's conduction edge less the Fermi level.", "hole_barrier_eV": "The Fermi level less the substrate's valence edge.", "work_of_separation_J_per_m2": "The energy to part the interface into two relaxed slabs, with the film still strained.", "shortest_distance_across_A": "The shortest distance between an atom of the substrate and one of the film.", "interface_dipole_eV": "How far joining raises the film's levels against the substrate's, from where a common vacuum level puts them.", "standard_errors": "Rough allowances for tied endings, a field in a slab, charge in r²SCAN's bands or a semimetal's gap on the k-mesh. They aren't statistical, and leave out the method's own error."}, "search": ["the learned potential PET-MAD, with D3's dispersion, relaxed 32 placings of 2 pairs of endings, and has a work of separation of 2.82 J/m² for this one, against its own bare slabs", "InSb(100) is made neutral by a partly filled outer plane, and ends, before relaxing and in 2 cells of its face, in In, Sb₂ at 1.6 Å", "NbP ends, before relaxing and in one cell of its face, in Nb, P at 0.9 Å, Nb at 2.8 Å"], "other_endings": null, "bonding": "shortest distance across 2.88 Å (Nb–Sb, the film's atom first); contacts within 1.17 times their covalent radii and 0.7 Å of both atoms' shortest: Nb–Sb 14.1 per nm² at 2.88–3.05 Å, Nb–In 14.1 per nm² at 2.92–3.17 Å", "structure": {"cell_A": [[4.616, 4.616, 0.0], [-4.616, 4.616, 0.0], [0.0, 0.0, 48.0]], "symbols": "In Sb Sb In In Sb Sb In In Sb Sb In In Sb Sb In In Sb Sb In In Sb Sb In In Sb Sb In P Nb P Nb P Nb P Nb P Nb P Nb P Nb P Nb P Nb P Nb P Nb P Nb P Nb P Nb P Nb P Nb P Nb P Nb P Nb P Nb", "substrate_atoms": 28, "positions_from_the_learned_potential_A": [[-2.29, 6.9, 7.03], [-0.36, 2.31, 7.0], [0.4, 6.92, 7.0], [-4.61, 4.61, 8.7], [0.0, 4.61, 8.7], [2.31, 4.6, 10.35], [-2.3, 4.63, 10.35], [-2.31, 6.92, 11.97], [-2.31, 2.31, 11.97], [0.0, 2.31, 13.6], [0.0, 6.92, 13.6], [-4.62, 4.62, 15.23], [0.0, 4.62, 15.23], [2.31, 4.62, 16.86], [-2.31, 4.62, 16.86], [2.31, 2.31, 18.5], [-2.31, 2.31, 18.5], [-0.0, 2.31, 20.13], [0.0, 6.92, 20.13], [-4.62, 4.62, 21.76], [0.0, 4.62, 21.76], [2.27, 4.16, 23.33], [-2.24, 4.96, 23.45], [1.68, 3.88, 26.12], [2.26, 6.85, 24.08], [-0.35, 1.86, 26.1], [0.64, 7.43, 26.52], [-1.64, 5.23, 26.36], [3.04, 5.25, 41.0], [-3.88, 5.25, 40.06], [1.89, 6.4, 38.11], [-0.42, 1.78, 37.11], [0.73, 5.25, 35.21], [3.04, 5.25, 34.23], [1.88, 4.09, 32.31], [-0.43, 8.72, 31.34], [3.05, 5.25, 29.38], [-3.88, 5.2, 28.4], [0.73, 2.94, 41.0], [-1.57, 7.56, 40.06], [-0.42, 4.09, 38.11], [1.89, 4.09, 37.11], [-1.57, 2.94, 35.21], [0.73, 2.94, 34.23], [-0.42, 1.79, 32.32], [-2.73, 6.4, 31.32], [0.73, 2.92, 29.36], [-1.53, 7.54, 28.5], [0.73, 7.56, 41.0], [-1.57, 2.94, 40.06], [-0.42, 8.71, 38.11], [-2.73, 4.09, 37.11], [-1.57, 7.56, 35.21], [0.73, 7.55, 34.23], [-0.42, 6.4, 32.31], [1.9, 6.39, 31.34], [0.74, 7.57, 29.5], [-1.62, 2.95, 28.43], [-1.58, 5.25, 41.0], [0.74, 5.25, 40.06], [-2.73, 6.4, 38.11], [-0.42, 6.4, 37.11], [-3.88, 5.25, 35.21], [-1.57, 5.25, 34.23], [-2.73, 4.09, 32.31], [-0.42, 4.09, 31.32], [-1.58, 5.25, 29.43], [0.73, 5.29, 28.52]], "relaxed_positions_A": [[-2.29, 6.9, 7.03], [-0.36, 2.31, 7.0], [0.4, 6.92, 7.0], [-4.61, 4.61, 8.7], [0.0, 4.61, 8.7], [2.31, 4.6, 10.35], [-2.3, 4.63, 10.35], [-2.31, 6.92, 11.97], [-2.31, 2.31, 11.97], [0.0, 2.31, 13.6], [0.0, 6.92, 13.6], [-4.62, 4.62, 15.23], [0.0, 4.62, 15.23], [2.31, 4.62, 16.86], [-2.31, 4.62, 16.86], [2.31, 2.31, 18.5], [-2.31, 2.31, 18.5], [0.0, 2.31, 20.13], [0.0, 6.92, 20.13], [-4.62, 4.62, 21.76], [0.0, 4.62, 21.76], [2.27, 4.25, 23.34], [-2.25, 5.04, 23.44], [1.66, 3.78, 26.11], [2.18, 6.94, 24.11], [-0.35, 1.82, 26.02], [0.6, 7.4, 26.54], [-1.6, 5.23, 26.38], [3.05, 5.24, 41.04], [-3.87, 5.24, 40.1], [1.89, 6.39, 38.16], [-0.41, 1.78, 37.16], [0.74, 5.24, 35.25], [3.05, 5.24, 34.27], [1.89, 4.09, 32.34], [-0.42, 8.71, 31.36], [3.06, 5.26, 29.41], [-3.87, 5.2, 28.38], [0.74, 2.94, 41.04], [-1.57, 7.55, 40.1], [-0.41, 4.09, 38.16], [1.89, 4.09, 37.16], [-1.57, 2.94, 35.25], [0.74, 2.93, 34.27], [-0.41, 1.79, 32.35], [-2.73, 6.4, 31.34], [0.73, 2.92, 29.36], [-1.53, 7.54, 28.51], [0.74, 7.55, 41.04], [-1.57, 2.94, 40.1], [-0.41, 8.7, 38.16], [-2.72, 4.09, 37.16], [-1.57, 7.55, 35.25], [0.74, 7.55, 34.27], [-0.42, 6.39, 32.35], [1.9, 6.4, 31.36], [0.76, 7.57, 29.49], [-1.6, 2.95, 28.4], [-1.57, 5.24, 41.04], [0.74, 5.24, 40.1], [-2.72, 6.39, 38.16], [-0.41, 6.39, 37.16], [-3.88, 5.24, 35.25], [-1.57, 5.24, 34.27], [-2.72, 4.09, 32.35], [-0.41, 4.08, 31.34], [-1.58, 5.23, 29.45], [0.74, 5.27, 28.52]], "largest_force_eV_per_A": 0.022}, "notes_on_the_results": {"warnings": ["InSb's bare levels, and so the dipole, are those of its partly filled plane, and may be far from a real surface's. So may the line-up, where the crystals hardly bond.", "Spin–orbit coupling may close or invert InSb's gap, so its edges may be out by a few tenths of an eV.", "The Fermi level has reached r²SCAN's own conduction band, whose carriers hold it back, so the barriers are less sure. The edges are read just behind the relaxed atoms.", "A negative barrier's size isn't reliable, since the edges were corrected after the charge had settled, and the k-mesh misses the band's extremum. It means that there is little or no barrier, and that the other is about the gap.", "The joined cell has rearranged, moving an atom of In in InSb by 2.6 Å, and another search could end elsewhere.", "The crystals have begun to react or mix, and the values include that. These atoms have lost at least half of their shortest bonds to their own crystal, and are bonded to the other: 1 In of InSb (from Sb to Nb).", "Alone, the slab of InSb has rearranged, moving an atom of In by 1.4 Å. Its bare levels are that slab's, and the work is measured against it.", "Alone, the slab of NbP has rearranged, moving an atom of Nb by 2.0 Å. Its bare levels are that slab's, and the work is measured against it.", "The new slab is one more start, and not a search of the face's reconstructions, and the second joined cell is one more placing. A lower joined cell would have a higher work, and could have another line-up and dipole. The comparison with measurements had each search's own bare slabs and joined cell, so it doesn't test a work that is found this way.", "The pairs of endings were ranked before this one was started again, and another could come first if it were too. The standard errors don't allow for that.", "The comparison with measurements had no search of the whole zone, and took every spin–orbit shift from r²SCAN, so it doesn't test how the edges of InSb are found here.", "Only the first pair of endings was started again, so the others' values aren't given."], "why_null": "Values of other_endings that aren't known to be sound are left out."}, "run_times": ["structure search with the learned potential PET-MAD and D3 (68 atoms): 138 s on 16 vCPUs (Intel Xeon).", "r²SCAN+rVV10 potentials and edges of a bulk crystal in our DFT code (2 atoms): 5 s on 16 vCPUs (AMD EPYC).", "HSE06 band edges of a bulk crystal in our DFT code (2 atoms): 6 s on 16 vCPUs (AMD EPYC).", "r²SCAN+rVV10 relaxation of a slab in our DFT code, 5 runs (28 to 68 atoms): 49 to 477 s each on 16 vCPUs (AMD EPYC, Intel Xeon).", "r²SCAN+rVV10 single point of a slab in our DFT code, 5 runs (28 to 68 atoms): 46 to 296 s each on 16 vCPUs (Intel Xeon).", "r²SCAN+rVV10 single point of a slab in our DFT code, 2 runs (68 atoms): 77 to 286 s each on 16 vCPUs (AMD EPYC, Intel Xeon).", "r²SCAN+rVV10 single point of a slab in our DFT code, 3 runs (28 to 40 atoms): 34 to 39 s each on 8 vCPUs (AMD EPYC).", "potentials and band edges of a bulk crystal in our DFT code, in r²SCAN+rVV10 (2 atoms): 5 s on 16 vCPUs (AMD EPYC).", "r²SCAN+rVV10 relaxation of a slab in our DFT code (40 atoms): 77 s on 8 vCPUs (AMD EPYC).", "search of a film's placings with the learned potential PET-MAD and D3 (68 atoms): 46 s on 16 vCPUs (Intel Xeon).", "r²SCAN+rVV10 relaxation of a slab in our DFT code (68 atoms): 188 s on 16 vCPUs (AMD EPYC).", "HSE06 band edges of InSb, at listed points and over the zone, in our DFT code (2 atoms): 8 s on 16 vCPUs (AMD EPYC).", "HSE06 band edges of InSb over the zone, without and with spin–orbit coupling, each started from r²SCAN, in our DFT code (2 atoms): 74 s on 16 vCPUs (Intel Xeon)."]}